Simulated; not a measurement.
{"formula": "Hf6AuIn", "space_group": "Pm-3", "property": "Bader charges", "method": {"name": "r²SCAN, with Bader's analysis of the density", "program": "our DFT code", "known_error": "In our tests on over 100 crystals, our DFT code's and VASP's mean charges of an element differed by 0.01 e in the median, and by about 0.3 e at most, in perchlorates, where our DFT code's match a calculation with all the electrons."}, "notes": ["A Bader charge is not an oxidation state: in a salt it's usually smaller, and in an alloy it also counts how the atoms share the space.", "Our own script averages the atoms' charges, and gives any maximum of the density on a bond between two like atoms of a non-metal or metalloid to those atoms.", "Electrons between the atoms, as in an electride, count as an atom's unless the density has a maximum there.", "The values leave out spin–orbit coupling."], "structure": {"cell": {"a": 5.504}, "sites": [["Hf", "6f", 0.2465, 0, 0.5], ["Au", "1a", 0, 0, 0], ["In", "1b", 0.5, 0.5, 0.5]], "relaxed_in": "r²SCAN", "starting_structure": "a guess, made by putting other elements into a known structure and scaling its cell"}, "values": {"mean_charges_e": {"Hf": 0.64, "Au": -2.33, "In": -1.5}, "mean_basin_volumes_Å3": {"Hf": 18.6, "Au": 28.8, "In": 26.5}}, "ground_state": {"method": "r²SCAN", "program": "our DFT code", "energy_above_hull_meV_per_atom": 44, "magnetic_order": "none"}, "run_times": {"this_property": ["Our DFT code, r²SCAN single point with Bader charges (8 atoms, 9×9×9 k-mesh): 43 s on 4 vCPUs (Intel Xeon)."]}}